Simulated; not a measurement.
{"series": "Diffusion of Ti along interfaces of Al (fcc)", "what_changes": "the liner or cap", "about": "These values are gathered from the members' own records, and the series may have further members that aren't given here. A pair of members is compared in the methods that have both. The methods disagree on it if two put it in opposite orders, each by more than any stated margin, and it's otherwise too close to tell if one is within that margin. Signs are counted likewise. A percentage is null where the mean size is within the margin. Agreement between methods doesn't show that they're right.", "quantities": [{"quantity": "activation energy in the easiest direction, in eV", "methods_and_checks": ["r²SCAN forms and saddles in the DFT code, from a learned potential's search, with the other methods as single points on those structures, scaled to their own lattices. They're at 0 K, with one defect in a small periodic cell. Each activation energy counts from the lowest state in its own cell, so an interface that binds the mover can have a higher one than the crystal and still carry more. H, B, C, N and O were made to travel only as interstitials. Guests weren't tried inside the liner or cap. This sort missed its lab check, of activation energies along wires' interfaces. Differences between liners or caps were off by 0.39 eV, or 128% of their measured size. Real liners and caps are often amorphous, and ours are crystals."], "members": [{"member": "coherent interface of Al(111) with Ti-terminated TiN(111)", "r²SCAN": 2.21, "PBEsol": 2.13, "RPBE": 1.91}, {"member": "coincidence interface of Al(111) with N-terminated TiN(111)", "note": "This cell has three times the area of our usual one for this interface, in which a defect can join its own image, so other movers' values in that one aren't strictly comparable.", "r²SCAN": 2.01, "PBEsol": 1.98, "RPBE": 1.8}, {"member": "coincidence interface of Al(111) with Ti-terminated TiN(111)", "note": "For Ti in place of Al, with one Al vacancy, at the interface: in this narrow cell it can travel through its periodic image, by a closed row of displaced atoms or by leaving a part of itself behind, which is no lone defect's route. Such forms, and the hops whose proposed paths do so, were set aside. ", "r²SCAN": 2.5, "PBEsol": 2.41, "RPBE": 2.18}], "agreement": {"margin": 0.05, "all methods": {"on_each_member's_sign": {"agree": 3, "disagree": 0}, "on_each_pair's_order": {"agree": 3, "disagree": 0}}, "PBEsol against r²SCAN": {"on_each_member's_sign": {"agree": 3, "disagree": 0}, "on_each_pair's_order": {"agree": 3, "disagree": 0}, "mean_difference": -0.0667, "mean_absolute_difference_as_percent_of_the_mean_size": 3.0, "mean_absolute_difference_in_changes_between_members_as_percent_of_their_mean_size": 12.2}, "RPBE against r²SCAN": {"on_each_member's_sign": {"agree": 3, "disagree": 0}, "on_each_pair's_order": {"agree": 3, "disagree": 0}, "mean_difference": -0.277, "mean_absolute_difference_as_percent_of_the_mean_size": 12.4, "mean_absolute_difference_in_changes_between_members_as_percent_of_their_mean_size": 22.4}}}, {"quantity": "segregation energy of the lowest state, in eV (negative where it's bound)", "methods_and_checks": ["r²SCAN forms and saddles in the DFT code, from a learned potential's search, with the other methods as single points on those structures, scaled to their own lattices. They're at 0 K, with one defect in a small periodic cell. Each activation energy counts from the lowest state in its own cell, so an interface that binds the mover can have a higher one than the crystal and still carry more. H, B, C, N and O were made to travel only as interstitials. Guests weren't tried inside the liner or cap. This sort missed its lab check, of activation energies along wires' interfaces. Differences between liners or caps were off by 0.39 eV, or 128% of their measured size. Real liners and caps are often amorphous, and ours are crystals. The perfect crystal's energy, from which a segregation energy counts, is corrected to a cell of 256 sites, by r²SCAN's change there, in every method. Ti in Al still feels its images in these cells. "], "members": [{"member": "coherent interface of Al(111) with Ti-terminated TiN(111)", "r²SCAN": 0.18, "PBEsol": 0.18, "RPBE": 0.19}, {"member": "coincidence interface of Al(111) with N-terminated TiN(111)", "note": "This cell has three times the area of our usual one for this interface, in which a defect can join its own image, so other movers' values in that one aren't strictly comparable.", "r²SCAN": -0.16, "PBEsol": -0.1, "RPBE": -0.1}, {"member": "coincidence interface of Al(111) with Ti-terminated TiN(111)", "note": "For Ti in place of Al, with one Al vacancy, at the interface: in this narrow cell it can travel through its periodic image, by a closed row of displaced atoms or by leaving a part of itself behind, which is no lone defect's route. Such forms, and the hops whose proposed paths do so, were set aside. ", "r²SCAN": -0.25, "PBEsol": -0.19, "RPBE": -0.17}], "agreement": {"margin": 0.05, "all methods": {"on_each_member's_sign": {"agree": 3, "disagree": 0}, "on_each_pair's_order": {"agree": 3, "disagree": 0}}, "PBEsol against r²SCAN": {"on_each_member's_sign": {"agree": 3, "disagree": 0}, "on_each_pair's_order": {"agree": 3, "disagree": 0}, "mean_difference": 0.04, "mean_absolute_difference_as_percent_of_the_mean_size": 20.3, "mean_absolute_difference_in_changes_between_members_as_percent_of_their_mean_size": 14.0}, "RPBE against r²SCAN": {"on_each_member's_sign": {"agree": 3, "disagree": 0}, "on_each_pair's_order": {"agree": 3, "disagree": 0}, "mean_difference": 0.05, "mean_absolute_difference_as_percent_of_the_mean_size": 25.4, "mean_absolute_difference_in_changes_between_members_as_percent_of_their_mean_size": 16.3}}}, {"quantity": "activation energy in the easiest direction less the perfect crystal's, in eV", "methods_and_checks": ["r²SCAN forms and saddles in the DFT code, from a learned potential's search, with the other methods as single points on those structures, scaled to their own lattices. They're at 0 K, with one defect in a small periodic cell. Each activation energy counts from the lowest state in its own cell, so an interface that binds the mover can have a higher one than the crystal and still carry more. H, B, C, N and O were made to travel only as interstitials. Guests weren't tried inside the liner or cap. This sort missed its lab check, of activation energies along wires' interfaces. Differences between liners or caps were off by 0.39 eV, or 128% of their measured size. Real liners and caps are often amorphous, and ours are crystals."], "members": [{"member": "coherent interface of Al(111) with Ti-terminated TiN(111)", "r²SCAN": -0.12, "PBEsol": -0.14, "RPBE": -0.15}, {"member": "coincidence interface of Al(111) with N-terminated TiN(111)", "note": "This cell has three times the area of our usual one for this interface, in which a defect can join its own image, so other movers' values in that one aren't strictly comparable.", "r²SCAN": -0.31, "PBEsol": -0.29, "RPBE": -0.26}, {"member": "coincidence interface of Al(111) with Ti-terminated TiN(111)", "note": "For Ti in place of Al, with one Al vacancy, at the interface: in this narrow cell it can travel through its periodic image, by a closed row of displaced atoms or by leaving a part of itself behind, which is no lone defect's route. Such forms, and the hops whose proposed paths do so, were set aside. ", "r²SCAN": 0.18, "PBEsol": 0.15, "RPBE": 0.13}], "agreement": {"margin": 0.05, "all methods": {"on_each_member's_sign": {"agree": 3, "disagree": 0}, "on_each_pair's_order": {"agree": 3, "disagree": 0}}, "PBEsol against r²SCAN": {"on_each_member's_sign": {"agree": 3, "disagree": 0}, "on_each_pair's_order": {"agree": 3, "disagree": 0}, "mean_difference": -0.01, "mean_absolute_difference_as_percent_of_the_mean_size": 11.5, "mean_absolute_difference_in_changes_between_members_as_percent_of_their_mean_size": 10.2}, "RPBE against r²SCAN": {"on_each_member's_sign": {"agree": 3, "disagree": 0}, "on_each_pair's_order": {"agree": 3, "disagree": 0}, "mean_difference": -0.01, "mean_absolute_difference_as_percent_of_the_mean_size": 21.3, "mean_absolute_difference_in_changes_between_members_as_percent_of_their_mean_size": 20.4}}}, {"quantity": "activation energy of that mover's dilute flux in the easiest direction less the perfect crystal's, in eV (with the segregation energy counted)", "methods_and_checks": ["r²SCAN forms and saddles in the DFT code, from a learned potential's search, with the other methods as single points on those structures, scaled to their own lattices. They're at 0 K, with one defect in a small periodic cell. Each activation energy counts from the lowest state in its own cell, so an interface that binds the mover can have a higher one than the crystal and still carry more. H, B, C, N and O were made to travel only as interstitials. Guests weren't tried inside the liner or cap. This sort missed its lab check, of activation energies along wires' interfaces. Differences between liners or caps were off by 0.39 eV, or 128% of their measured size. Real liners and caps are often amorphous, and ours are crystals. The perfect crystal's energy, from which a segregation energy counts, is corrected to a cell of 256 sites, by r²SCAN's change there, in every method. Ti in Al still feels its images in these cells. "], "members": [{"member": "coherent interface of Al(111) with Ti-terminated TiN(111)", "r²SCAN": 0.06, "PBEsol": 0.05, "RPBE": 0.04}, {"member": "coincidence interface of Al(111) with N-terminated TiN(111)", "note": "This cell has three times the area of our usual one for this interface, in which a defect can join its own image, so other movers' values in that one aren't strictly comparable.", "r²SCAN": -0.48, "PBEsol": -0.39, "RPBE": -0.36}, {"member": "coincidence interface of Al(111) with Ti-terminated TiN(111)", "note": "For Ti in place of Al, with one Al vacancy, at the interface: in this narrow cell it can travel through its periodic image, by a closed row of displaced atoms or by leaving a part of itself behind, which is no lone defect's route. Such forms, and the hops whose proposed paths do so, were set aside. ", "r²SCAN": -0.07, "PBEsol": -0.04, "RPBE": -0.05}], "agreement": {"margin": 0.05, "all methods": {"on_each_member's_sign": {"agree": 1, "disagree": 0, "too_close_to_tell": 2}, "on_each_pair's_order": {"agree": 3, "disagree": 0}}, "PBEsol against r²SCAN": {"on_each_member's_sign": {"agree": 1, "disagree": 0, "too_close_to_tell": 2}, "on_each_pair's_order": {"agree": 3, "disagree": 0}, "mean_difference": 0.0367, "mean_absolute_difference_as_percent_of_the_mean_size": 21.3, "mean_absolute_difference_in_changes_between_members_as_percent_of_their_mean_size": 18.5}, "RPBE against r²SCAN": {"on_each_member's_sign": {"agree": 1, "disagree": 0, "too_close_to_tell": 2}, "on_each_pair's_order": {"agree": 3, "disagree": 0}, "mean_difference": 0.04, "mean_absolute_difference_as_percent_of_the_mean_size": 26.2, "mean_absolute_difference_in_changes_between_members_as_percent_of_their_mean_size": 25.9}}}]}